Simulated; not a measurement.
{"series": "added HX (5.2 per nm², or 1 for each (1×1) cell of the unreconstructed face), on bare anatase TiO₂(101)", "what_changes": "the halogen X", "about": "These values are gathered from the members' own records, and the series may have further members that aren't given here. A pair of members is compared in the methods that have both. The methods disagree on it if two put it in opposite orders, each by more than any stated margin, and it's otherwise too close to tell if one is within that margin. Signs are counted likewise. A percentage is null where the mean size is within the margin. Agreement between methods doesn't show that they're right.", "quantities": [{"quantity": "the mean energy of HX(g) → HX(surface, split or whole), in eV", "methods_and_checks": ["r²SCAN+rVV10, on the lowest structures that a search on learned potentials and DFT's relaxations found. A mean or a change counts from the starting surface. RPBE, rev-vdW-DF2 and HSE06 are single points on the r²SCAN+rVV10 structures and lattice, and of those only rev-vdW-DF2 has dispersion. The cell keeps the untreated lattice, so a modified layer can be strained. Energies have no zero-point, thermal or spin–orbit terms, and none is a barrier. These values haven't been checked against measurements."], "members": [{"member": "F", "note": "The added atoms lie on the surface, and break none of its back bonds. Still whole: 0 of the 6 HF.", "r²SCAN+rVV10": -1.4, "RPBE": -0.78, "rev-vdW-DF2": -1.18, "HSE06": -1.17}, {"member": "Cl", "note": "The added atoms lie on the surface, and break none of its back bonds. Still whole: 0 of the 6 HCl.", "r²SCAN+rVV10": -1.28, "RPBE": -0.49, "rev-vdW-DF2": -1.07, "HSE06": -0.97}, {"member": "Br", "note": "The added atoms lie on the surface, and break none of its back bonds. Still whole: 0 of the 6 HBr.", "r²SCAN+rVV10": -1.35, "RPBE": -0.49, "rev-vdW-DF2": -1.13, "HSE06": -1.0}], "agreement": {"margin": 0.03, "all methods": {"on_each_member's_sign": {"agree": 3, "disagree": 0}, "on_each_pair's_order": {"agree": 2, "disagree": 0, "too_close_to_tell": 1}}, "RPBE against r²SCAN+rVV10": {"on_each_member's_sign": {"agree": 3, "disagree": 0}, "on_each_pair's_order": {"agree": 2, "disagree": 0, "too_close_to_tell": 1}, "mean_difference": 0.757, "mean_absolute_difference_as_percent_of_the_mean_size": 56.3, "mean_absolute_difference_in_changes_between_members_as_percent_of_their_mean_size": 200.0}, "rev-vdW-DF2 against r²SCAN+rVV10": {"on_each_member's_sign": {"agree": 3, "disagree": 0}, "on_each_pair's_order": {"agree": 3, "disagree": 0}, "mean_difference": 0.217, "mean_absolute_difference_as_percent_of_the_mean_size": 16.1, "mean_absolute_difference_in_changes_between_members_as_percent_of_their_mean_size": 8.3}, "HSE06 against r²SCAN+rVV10": {"on_each_member's_sign": {"agree": 3, "disagree": 0}, "on_each_pair's_order": {"agree": 2, "disagree": 0, "too_close_to_tell": 1}, "mean_difference": 0.297, "mean_absolute_difference_as_percent_of_the_mean_size": 22.1, "mean_absolute_difference_in_changes_between_members_as_percent_of_their_mean_size": 100.0}}}, {"quantity": "the rise of the vacuum level over the slab's inside, in eV", "methods_and_checks": ["r²SCAN+rVV10, on the lowest structures that a search on learned potentials and DFT's relaxations found. A mean or a change counts from the starting surface. RPBE, rev-vdW-DF2 and HSE06 are single points on the r²SCAN+rVV10 structures and lattice, and of those only rev-vdW-DF2 has dispersion. The cell keeps the untreated lattice, so a modified layer can be strained. Energies have no zero-point, thermal or spin–orbit terms, and none is a barrier. These values haven't been checked against measurements."], "members": [{"member": "F", "r²SCAN+rVV10": 0.2, "RPBE": 0.21, "rev-vdW-DF2": 0.13, "HSE06": 0.3}, {"member": "Cl", "r²SCAN+rVV10": 0.81, "RPBE": 0.83, "rev-vdW-DF2": 0.68, "HSE06": 0.89}, {"member": "Br", "r²SCAN+rVV10": 0.84, "RPBE": 0.81, "rev-vdW-DF2": 0.66, "HSE06": 0.93}], "agreement": {"margin": 0.03, "all methods": {"on_each_member's_sign": {"agree": 3, "disagree": 0}, "on_each_pair's_order": {"agree": 2, "disagree": 0, "too_close_to_tell": 1}}, "RPBE against r²SCAN+rVV10": {"on_each_member's_sign": {"agree": 3, "disagree": 0}, "on_each_pair's_order": {"agree": 2, "disagree": 0, "too_close_to_tell": 1}, "mean_difference": 0.0, "mean_absolute_difference_as_percent_of_the_mean_size": 3.2, "mean_absolute_difference_in_changes_between_members_as_percent_of_their_mean_size": 7.8}, "rev-vdW-DF2 against r²SCAN+rVV10": {"on_each_member's_sign": {"agree": 3, "disagree": 0}, "on_each_pair's_order": {"agree": 2, "disagree": 0, "too_close_to_tell": 1}, "mean_difference": -0.127, "mean_absolute_difference_as_percent_of_the_mean_size": 20.5, "mean_absolute_difference_in_changes_between_members_as_percent_of_their_mean_size": 17.2}, "HSE06 against r²SCAN+rVV10": {"on_each_member's_sign": {"agree": 3, "disagree": 0}, "on_each_pair's_order": {"agree": 2, "disagree": 0, "too_close_to_tell": 1}, "mean_difference": 0.09, "mean_absolute_difference_as_percent_of_the_mean_size": 14.6, "mean_absolute_difference_in_changes_between_members_as_percent_of_their_mean_size": 3.1}}}, {"quantity": "the energy to take off H₂O(g), in eV", "methods_and_checks": ["r²SCAN+rVV10. Each value is one local removal from the lowest structure that a search found, with ligands from within 5 Å. What stays behind was only relaxed, so a value is an upper bound, and can jump by several eV between members with the atom that was within reach and how well its hole heals. All the methods share those structures, so their agreement doesn't make such a jump a trend in etching. None has been checked against a measurement. RPBE, rev-vdW-DF2 and HSE06 are single points on the r²SCAN+rVV10 structures and lattice, and of those only rev-vdW-DF2 has dispersion. The cell keeps the untreated lattice, so a modified layer can be strained. Energies have no zero-point, thermal or spin–orbit terms, and none is a barrier."], "members": [{"member": "F", "note": "Bonds cut: 2 Ti–O and 1 O–H. It had 1 of its 2 ligands, and took 1 from other atoms.", "r²SCAN+rVV10": 1.47, "RPBE": 0.63, "rev-vdW-DF2": 1.24, "HSE06": 1.26}, {"member": "Cl", "note": "Bonds cut: 2 Ti–O and 1 O–H. It had 1 of its 2 ligands, and took 1 from other atoms.", "r²SCAN+rVV10": 1.64, "RPBE": 0.74, "rev-vdW-DF2": 1.36, "HSE06": 1.36}, {"member": "Br", "note": "Bonds cut: 2 Ti–O and 1 O–H. It had 1 of its 2 ligands, and took 1 from other atoms.", "r²SCAN+rVV10": 1.7, "RPBE": 0.78, "rev-vdW-DF2": 1.42, "HSE06": 1.4}], "agreement": {"margin": 0.03, "all methods": {"on_each_member's_sign": {"agree": 3, "disagree": 0}, "on_each_pair's_order": {"agree": 3, "disagree": 0}}, "RPBE against r²SCAN+rVV10": {"on_each_member's_sign": {"agree": 3, "disagree": 0}, "on_each_pair's_order": {"agree": 3, "disagree": 0}, "mean_difference": -0.887, "mean_absolute_difference_as_percent_of_the_mean_size": 55.3, "mean_absolute_difference_in_changes_between_members_as_percent_of_their_mean_size": 34.8}, "rev-vdW-DF2 against r²SCAN+rVV10": {"on_each_member's_sign": {"agree": 3, "disagree": 0}, "on_each_pair's_order": {"agree": 3, "disagree": 0}, "mean_difference": -0.263, "mean_absolute_difference_as_percent_of_the_mean_size": 16.4, "mean_absolute_difference_in_changes_between_members_as_percent_of_their_mean_size": 21.7}, "HSE06 against r²SCAN+rVV10": {"on_each_member's_sign": {"agree": 3, "disagree": 0}, "on_each_pair's_order": {"agree": 3, "disagree": 0}, "mean_difference": -0.263, "mean_absolute_difference_as_percent_of_the_mean_size": 16.4, "mean_absolute_difference_in_changes_between_members_as_percent_of_their_mean_size": 39.1}}}]}